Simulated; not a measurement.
{"subject": "a clean grain boundary", "material": "Ge (diamond)", "boundary": "Σ37 (610)[001] symmetric tilt boundary", "method": "Plane-wave PAW DFT in our DFT code, at 0 K, without vibrations or spin–orbit coupling. The cell is a periodic bicrystal of 132 atoms, with two equivalent boundaries about 16 Å apart. r²SCAN relaxed its atoms (to 0.01 eV/Å, from a shaken start in place of the program's test for saddles) and its third vector, with the other two held at r²SCAN's bulk lattice. The boundary's energy is the bicrystal's excess over the perfect crystal, on the same k-points in the plane. The work of separation is the energy to part one boundary into two faces in the same repeat, so it has no plastic work and no larger reconstruction. The faces are as the cut leaves them, and may keep part of the boundary. r²SCAN relaxed the faces on a coarser mesh, and their energy is on the bicrystal's. The values in HSE06 and PBEsol are single points on r²SCAN's structures, scaled evenly to each method's own bulk volume. The bicrystal's mesh has 5 k-points (3 in HSE06), a Gaussian smearing of 0.01 eV is extrapolated to none, and the smooth cutoff's middle is 450 eV in r²SCAN, 300 eV in HSE06 and 450 eV in PBEsol. The search for lower electronic states was on for these energies.", "search": "Potentials only proposed the structures. 1,933 trials, many with annealing, varied the grains' slide and the boundary's number of atoms, in one coincidence cell alone. Most ran on Tersoff's and Kumagai's potentials for silicon, scaled to this lattice, and the learned potential PET-MAD ranked the best. The first two searches, which were independent, ended on the same energy. r²SCAN relaxed 3 candidates, and this is the lowest that ended soundly, or the simplest within 0.003 J/m² plus 0.7% of it. The cut is the weakest that the potential found among 98 flat and wavy ones, with the two weakest compared in r²SCAN.", "lab_check": "Our energies of semiconductors' boundaries have no lab check, as we found no usable measurement in Si or Ge.", "our_tests": "These are of samples from all our crystals. Of 62 boundaries searched again, about three times as long and from other seeds, 4 fell by 3 to 5% in energy and no other by over 1%. In 30, grains 1.7 times as thick changed the energy by 1.3% on average (at most 6.5%), and the excess volume by 0.03 Å (10% of its mean). Relaxing 13 again, with no symmetry and the program's own tolerances and test for saddles, left 12 within 0.5%, while one grain of the other transformed. On six, VASP's r²SCAN was within 3% of our DFT code's in the work of separation, and in the energy within 4%, or 0.003 J/m² for a twin of 0.02.", "doubts": ["Its work of separation is an upper bound, as a larger repeat or a further search may find a weaker cut.", "Some of these results are doubtful; see the notes after them."], "geometry": {"relation": "The upper grain is the lower one turned by 180° about the boundary's normal.", "disorientation_deg": 18.9, "lower_grain's_directions": {"x": "[001]", "y": "[1-60]"}, "r²SCAN_lattice_constants_A": [5.677, 5.677, 5.677], "in_series": ["symmetric tilt about [001], at 18.9° (the tilt angle, which is 0° on (100))"]}, "boundary_energy_J_m2": {"r²SCAN": 0.606, "HSE06": 0.61, "PBEsol": 0.509}, "work_of_separation_J_m2": {"r²SCAN": 1.76, "HSE06": 1.72, "PBEsol": 1.61}, "agreement": "The methods agree on the sign of the boundary's energy, and span 17% of r²SCAN's value. The methods agree on the sign of the work of separation, and span 9% of r²SCAN's value.", "r²SCAN_plain_faces": {"about": "r²SCAN relaxed the perfect crystal's slab, 14 Å thick or more and in its smallest repeat, at the flat cut on this plane that the potential found weakest. Where the grains' planes differ, it's the mean of their two slabs. The work to those faces is the work of that cleaving less the boundary's energy.", "work_of_cleaving_the_perfect_crystal_J_m2": 2.35, "work_of_separation_to_those_faces_J_m2": 1.74}, "r²SCAN_form": {"about": "A bond joins atoms within 3.07 Å. An atom is disturbed if its nearest shells, of twelve or more atoms, lie, as a root mean square, over a tenth of the shortest bond from their places in either grain. A hole's radius is the distance from its middle to the nearest nucleus. Counts are for one boundary.", "excess_volume_A3_per_A2": 0.2, "repeat_in_coincidence_cells": 1, "repeat's_area_A2": 98.0, "the_boundary's_plane_is": "no mirror or glide plane", "disturbed_atoms_per_nm2": 39.8, "net_bonds_missing_per_nm2": 0.0, "bonds_cut_in_separation_per_nm2": 10.2, "shortest_distances_A": {"bicrystal": {"Ge–Ge": 2.4}, "bulk": {"Ge–Ge": 2.46}}, "roomiest_hole's_radius_A": {"bicrystal": 2.78, "bulk": 2.46}}, "r²SCAN_sites": {"about": "The 12 most disturbed of the boundary's unlike sites, and then the bulk's.", "columns": ["element", "height_over_the_boundary_A", "in_each_repeat", "bonds", "shortest_bond_A", "mean_bond_A", "voronoi_volume_A3", "bader_charge_e"], "rows": [["Ge", -0.26, 1, 4, 2.46, 2.52, 25.1, 0.0], ["Ge", -2.32, 1, 4, 2.41, 2.45, 22.9, -0.03], ["Ge", 2.05, 1, 4, 2.46, 2.48, 23.2, 0.0], ["Ge", -0.26, 1, 4, 2.48, 2.55, 26.5, 0.03], ["Ge", 2.34, 1, 4, 2.46, 2.48, 23.1, -0.01], ["Ge", 0.23, 1, 4, 2.43, 2.47, 23.2, 0.02], ["Ge", -0.08, 1, 4, 2.41, 2.5, 23.7, -0.01], ["Ge", 0.84, 1, 4, 2.45, 2.48, 22.7, -0.01], ["Ge", -2.5, 1, 4, 2.46, 2.47, 23.8, -0.03], ["Ge", 1.29, 1, 4, 2.44, 2.48, 24.6, 0.0], ["Ge", -0.74, 1, 4, 2.4, 2.43, 22.0, -0.06], ["Ge", 0.25, 1, 4, 2.4, 2.44, 22.3, -0.05], ["Ge", "bulk", null, 4, 2.46, 2.46, 22.9, 0.0]]}, "band_edges_eV": {"about": "The bicrystal's levels are of its sampled k-points alone, which can miss their extremes by tenths of an eV, and a level within about 0.05 eV of an edge can't be told from it. The grains' edges are the perfect crystal's, aligned by the potentials at the atoms in their middles, and where the grains differ, the edge nearer to midgap is taken, and their offset alone narrows the cell's gap. A level beyond its edge, or a gap wider than the crystal's, comes from that sampling or the thin grains, and means only that no level was found in the gap there.", "r²SCAN": {"gap": 0.65, "the_perfect_crystal's_gap": 0.35, "highest_filled_level_over_the_valence_edge": -0.3, "lowest_empty_level_over_the_conduction_edge": 0.0}, "HSE06": {"gap": 0.96, "the_perfect_crystal's_gap": 0.71, "highest_filled_level_over_the_valence_edge": -0.29, "lowest_empty_level_over_the_conduction_edge": -0.04}}, "r²SCAN_other_forms": [{"repeat_in_coincidence_cells": 1, "boundary_energy_J_m2": 0.655, "excess_volume_A3_per_A2": 0.25}, {"repeat_in_coincidence_cells": 1, "boundary_energy_J_m2": 0.696, "excess_volume_A3_per_A2": 0.06}], "r²SCAN_structure": {"about": "The relaxed bicrystal, in Cartesian Å. One boundary lies at z = 15.60, and the other at about 0.", "cell": [[5.677, 0.0, 0.0], [2.838, 17.265, 0.0], [0.0, 0.0, 31.202]], "atoms": ["Ge 4.69 9.64 0.23", "Ge 5.53 5.99 0.25", "Ge 2.77 3.20 0.30", "Ge 0.06 0.35 0.64", "Ge 3.61 7.52 0.84", "Ge 5.62 14.74 1.29", "Ge 1.31 4.72 1.71", "Ge 4.19 1.93 1.88", "Ge 2.12 11.48 2.05", "Ge 5.95 9.84 2.34", "Ge 4.26 16.49 2.39", "Ge 2.67 6.44 2.82", "Ge 6.87 13.54 3.01", "Ge 5.54 3.53 3.22", "Ge 4.05 10.87 3.53", "Ge 2.79 0.83 3.61", "Ge 6.89 8.10 3.88", "Ge 2.74 15.26 3.98", "Ge 4.14 5.23 4.38", "Ge 5.44 12.52 4.71", "Ge 1.32 2.41 4.82", "Ge 2.69 9.61 5.14", "Ge 7.03 16.89 5.21", "Ge 5.50 6.91 5.54", "Ge 4.07 14.19 5.78", "Ge 2.68 4.08 6.00", "Ge 6.92 11.27 6.25", "Ge 5.58 1.25 6.44", "Ge 4.08 8.47 6.80", "Ge 5.58 15.79 6.87", "Ge 1.26 5.75 7.16", "Ge 2.67 12.94 7.36", "Ge 4.12 2.89 7.60", "Ge 5.52 10.11 7.92", "Ge 1.34 0.13 8.07", "Ge 2.66 7.31 8.44", "Ge 6.96 14.58 8.50", "Ge 5.47 4.58 8.75", "Ge 4.12 11.80 9.00", "Ge 2.73 1.74 9.29", "Ge 6.89 8.94 9.60", "Ge 2.79 16.16 9.64", "Ge 4.04 6.12 10.10", "Ge 5.54 13.48 10.16", "Ge 1.25 3.44 10.33", "Ge 2.69 10.63 10.62", "Ge 4.21 0.44 10.82", "Ge 5.47 7.72 11.29", "Ge 4.18 15.12 11.40", "Ge 7.03 12.36 11.72", "Ge 2.59 4.92 11.76", "Ge 5.56 2.15 11.86", "Ge 4.03 9.45 12.28", "Ge 5.69 16.69 12.63", "Ge 2.72 14.03 13.02", "Ge 1.11 6.48 13.07", "Ge 3.69 3.16 13.10", "Ge 5.53 11.18 13.19", "Ge 1.79 1.53 13.28", "Ge 2.51 8.30 13.90", "Ge 4.22 12.78 14.45", "Ge 7.08 15.60 14.46", "Ge 6.81 10.04 14.86", "Ge 5.49 5.81 15.34", "Ge 4.64 3.46 15.35", "Ge 0.95 1.79 15.52", "Ge 3.83 7.63 15.83", "Ge 2.99 11.27 15.85", "Ge 5.75 14.07 15.90", "Ge 8.46 16.91 16.24", "Ge 4.90 9.75 16.44", "Ge 2.90 2.52 16.89", "Ge 7.20 12.55 17.31", "Ge 4.32 15.33 17.48", "Ge 6.40 5.78 17.65", "Ge 2.57 7.43 17.94", "Ge 4.25 0.77 17.99", "Ge 5.84 10.82 18.42", "Ge 1.64 3.72 18.61", "Ge 2.98 13.74 18.82", "Ge 4.46 6.39 19.13", "Ge 5.72 16.43 19.21", "Ge 1.63 9.17 19.48", "Ge 5.77 2.01 19.58", "Ge 4.38 12.03 19.98", "Ge 3.08 4.74 20.31", "Ge 7.20 14.85 20.42", "Ge 5.83 7.65 20.74", "Ge 1.49 0.37 20.81", "Ge 3.01 10.35 21.14", "Ge 4.44 3.07 21.38", "Ge 5.84 13.18 21.60", "Ge 1.59 6.00 21.85", "Ge 2.94 16.01 22.04", "Ge 4.44 8.79 22.40", "Ge 2.93 1.47 22.47", "Ge 7.26 11.52 22.76", "Ge 5.85 4.33 22.97", "Ge 4.39 14.38 23.21", "Ge 2.99 7.15 23.52", "Ge 7.18 17.13 23.67", "Ge 5.86 9.95 24.04", "Ge 1.55 2.68 24.11", "Ge 3.04 12.68 24.35", "Ge 4.39 5.46 24.60", "Ge 5.79 15.52 24.89", "Ge 1.62 8.33 25.21", "Ge 5.73 1.11 25.24", "Ge 4.47 11.14 25.70", "Ge 2.98 3.79 25.76", "Ge 7.27 13.83 25.93", "Ge 5.82 6.63 26.22", "Ge 4.31 16.82 26.42", "Ge 3.04 9.54 26.89", "Ge 4.33 2.14 27.00", "Ge 1.48 4.90 27.32", "Ge 5.92 12.34 27.36", "Ge 2.95 15.11 27.46", "Ge 4.48 7.82 27.88", "Ge 2.83 0.57 28.23", "Ge 5.80 3.24 28.62", "Ge 7.41 10.78 28.67", "Ge 4.83 14.10 28.70", "Ge 2.98 6.08 28.79", "Ge 6.72 15.73 28.88", "Ge 6.01 8.97 29.50", "Ge 4.29 4.48 30.05", "Ge 1.43 1.67 30.06", "Ge 1.70 7.22 30.46", "Ge 3.02 11.45 30.94", "Ge 3.87 13.80 30.95", "Ge 7.57 15.47 31.12"]}, "notes_on_the_results": {"doubts": ["The grains are distorted even in their middles (an atom's neighbours lie up to 0.14 Å from their places), so the two boundaries interact. ", "Its other forms may differ from it only in their grains' thickness."]}, "run_times": ["search for the boundary's low forms, on Tersoff's potential for silicon (in LAMMPS) and the learned potential PET-MAD: 1,305 s on 16 vCPUs (AMD EPYC).", "search for the boundary's low forms, on Kumagai's potential for silicon (in LAMMPS) and the learned potential PET-MAD: 528 s on 16 vCPUs (Intel Xeon).", "r²SCAN relaxation of the bulk, in our DFT code (2 atoms): 6 s on 16 vCPUs (AMD EPYC).", "r²SCAN relaxation of one form of the boundary, with single points of it and of the perfect crystal, in our DFT code, 3 runs (132 atoms): 202 to 239 s each on 16 vCPUs (AMD EPYC).", "r²SCAN single points of the bicrystal and the perfect crystal, in our DFT code, 3 runs (132 atoms): 461 to 514 s each on 16 vCPUs (AMD EPYC, Intel Xeon).", "search for the weakest cut, on the learned potential PET-MAD (132 atoms): 130 s on 16 vCPUs (AMD EPYC).", "r²SCAN relaxation and single point of the cleaved cell, in our DFT code, 3 runs (62 to 132 atoms): 683 to 719 s each on 16 vCPUs (AMD EPYC, Intel Xeon).", "HSE06 relaxation of the bulk, in our DFT code (2 atoms): 26 s on 16 vCPUs (AMD EPYC).", "HSE06 single points of the bicrystal and the perfect crystal, in our DFT code (132 atoms): 69 s on one H100.", "HSE06 single point of the cleaved cell, in our DFT code (132 atoms): 73 s on one H100.", "PBEsol relaxation of the bulk, in our DFT code (2 atoms): 5 s on 16 vCPUs (AMD EPYC).", "PBEsol single points of the bicrystal and the perfect crystal, in our DFT code (132 atoms): 350 s on 16 vCPUs (Intel Xeon).", "PBEsol single point of the cleaved cell, in our DFT code (132 atoms): 252 s on 16 vCPUs (AMD EPYC).", "search for the perfect crystal's weakest flat cut, on the learned potential PET-MAD (62 atoms): 57 s on 8 vCPUs (AMD EPYC)."]}